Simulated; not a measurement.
{"formula": "Y5AuSn3", "space_group": "P6_3/mcm", "property": "orbital make-up of the electronic states", "method": {"name": "r²SCAN, with Löwdin's projections of the states", "program": "our DFT code", "known_error": "In our tests on 61 crystals, our DFT code and VASP agreed within 0.05 eV on a centre and 1 point on a share nine times in ten, but another choice of orbitals often changes a share by 10 to 60% of itself, and typically moves a centre by 0.1 eV, or by 0.3 for an early metal's d and 0.7 for a metal's p."}, "notes": ["Our DFT code projects the states on free atoms' orbitals, made orthogonal by Löwdin's method, and our own script averages over energy, so counts and shares are approximate.", "A shell's centre is the mean energy of the middle 80% of its filled states, over all its element's atoms, and its marks are the means around their 10% and 90% points. Its count includes its share of the bonds, so a formally empty shell has one too.", "Energies are from the Fermi level, and states are counted down to −12 eV, or −17 for Y 4d, Sn 5s and Sn 5p. A shell may have gaps between its marks, so its centre is a mean and needn't be a level. Weight in a distant band can pull a mark far out, and the centre too.", "Densities of states are of both spins, and are converged to about 5%, except beside narrow peaks and in dips. Those at the Fermi level are averaged over about 0.1 eV, so beside a steep edge they take in its tail.", "The rest of the states lies in shells that aren't named, such as most elements' outer s, or in no orbital, as between the atoms. Most metals' empty p shells aren't projected on, so their neighbours' counts and shares take in part of that weight.", "The d shell of Y is wide enough to take in part of the neighbours' states, so its weight in the filled states and at the Fermi level can be too high.", "These states are calculated without spin–orbit coupling, which would split Au 5d and Sn 5p."], "caution": "The crystal's structure or ground state is in some doubt; see the notes after the results.", "values": {"filled_shells": {"Y 4d": {"electrons_per_atom": 2.0, "centre_eV": -2.1, "lower_mark_eV": -6.2, "upper_mark_eV": -0.3}, "Au 5d": {"electrons_per_atom": 9.6, "centre_eV": -5.26, "lower_mark_eV": -5.7, "upper_mark_eV": -4.5}, "Sn 5s": {"electrons_per_atom": 1.4, "centre_eV": -7.52, "lower_mark_eV": -8.2, "upper_mark_eV": -5.5}, "Sn 5p": {"electrons_per_atom": 3.2, "centre_eV": -2.11, "lower_mark_eV": -3.8, "upper_mark_eV": -1.0}}, "states_at_the_fermi_level_per_eV_per_atom": 0.66, "mean_states_per_eV_per_atom_in_ranges_from_the_fermi_level": {"−1.5 to 0 eV": 0.56, "−0.3 to 0 eV": 0.46, "0 to 0.3 eV": 0.82, "0 to 1.5 eV": 0.74}, "shares_at_the_fermi_level_percent": {"Y 4d": 83, "Sn 5p": 7, "Au 5d": 1, "Sn 5s": 1, "the rest": 9}, "states_at_the_fermi_level_per_eV_per_atom_of_its_element": {"Y 4d": 0.98, "Au 5d": 0.061, "Sn 5s": 0.011, "Sn 5p": 0.13}}, "structure": {"cell": {"a": 9.152, "c": 6.703}, "sites": [["Y", "4d", "1/3", "2/3", 0], ["Y", "6g", 0.2644, 0, 0.25], ["Au", "2b", 0, 0, 0], ["Sn", "6g", 0.6114, 0, 0.25]], "relaxed_in": "r²SCAN", "starting_structure": "a guess, made by putting other elements into another crystal's structure, and relaxing or resizing it with learned potentials"}, "ground_state": {"method": "r²SCAN", "program": "our DFT code", "energy_above_hull_meV_per_atom": 15, "magnetic_order": "ferromagnetic", "kind_of_order_is_decided_in_this_method": false}, "notes_on_the_results": {"notes": ["Within 1.5 eV of the Fermi level the density of states, per eV and atom and averaged over about 0.1 eV, is highest (1.00) at +0.50 eV. It stays above half of that from −0.13 to +1.33 eV. Within 1.5 eV of the Fermi level it is lowest (0.20) at −0.60 eV.", "The remaining notes are on the crystal's structure and ground state.", "The magnetic order is undecided, since the lowest states are too close to rank with confidence. DFT often gives a metal weak moments that the real one lacks, so this one's may not be real."]}, "run_times": {"this_property": ["Our DFT code, r²SCAN single point with density of states, 2 runs (18 atoms, 150 k-points, 810-point k-mesh for the density of states, spin-polarised): 96 s to 1.9 min each on 16 vCPUs (AMD EPYC)."]}}